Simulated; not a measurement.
{"material": "a (001) superlattice of perovskite SrTiO₃ and LaAlO₃, with 3 and 1 planes of cations in turn, stress-free", "wanted": "its energy against competing phases", "series": ["a (001) superlattice of perovskite SrTiO₃ and another oxide, with 3 and 1 planes of cations in turn, stress-free: that oxide changes", "a (001) superlattice of perovskite SrTiO₃ and LaAlO₃, stress-free: the number of planes of each changes", "a (hkl) superlattice of perovskite SrTiO₃ and LaAlO₃, with 3 and 1 planes of cations in turn, stress-free: the layers' plane changes"], "method": "Plane-wave PAW DFT in VASP 6.6.1 (a patched build, r10), at 0 K and without spin, in a neutral periodic cell, Sr₆La₂Ti₆Al₂O₂₄. It has a cutoff of 600 eV, mostly the GW potentials, a correction for Pulay stress, and 8 k-points, moved a quarter of a step off Γ. The learned potential PET-MAD searched for distortions from 34 shaken starts, and PBEsol relaxed its lowest minimum. Each functional relaxed the atoms and the lattice itself, and went on downhill wherever a vibration at Γ was unstable, alone or with a strain, whose stiffness was taken from the learned potential. So only distortions with this cell's period were tried. Each other phase has its own search and relaxations, in a cell and on a k-mesh of its own. HSE06's energies are for the r²SCAN+rVV10 structures, as PBEsol's on a fine k-mesh plus the hybrid's change from it on a coarse one.", "definitions": "A formula unit is that of the undoped host, SrTiO₃, with its share of any added or missing atoms. Energies have no zero-point or thermal part, and no surfaces. A cell's framework is the bonds of the cations on Ti's sites, up to 1.3 times each one's mean length. The cell counts as its phase while it keeps most of the ideal framework's bonds, gains few others, and keeps roughly its shape, so it may be tilted, distorted, or rebuilt around a dopant. Coordinations are Hoppe's effective ones. Other compounds of these elements, which weren't tried, may lie lower.", "known_errors": ["These energies have no check against measurements for such oxides.", "No superlattice has a check against measurements.", "In four cases, finer k-meshes moved these energies by up to 1.5 meV per formula unit (6% of that difference), and HSE06's by up to 4 meV (1% of that one).", "The learned potential slightly favours polar forms. Of the first 135 cells that were searched again from another seed, two ended lower, by 1 and 4 meV per formula unit. "], "a_formula_unit_could_split_into": {"perovskite SrTiO₃": 0.75, "perovskite LaAlO₃": 0.25}, "its energy over the compounds into which it could split, in meV per formula unit": {"r²SCAN+rVV10": 27.9, "PBEsol": 20.2, "LDA": 19.4, "HSE06": 30.0, "methods_agree_on_the_sign": "yes"}, "each_phase_in_r²SCAN+rVV10": {"perovskite": {"space_group": "P4bm", "a_b_c_A": [3.859, 3.859, 3.891], "volume_per_formula_unit_A3": 57.95, "mean_bond_A_and_coordination": {"Sr": [2.723, 11.4], "La": [2.646, 10.8], "Ti": [1.942, 5.9], "Al": [1.919, 6.0]}, "framework's_bonds": {"ideal": 48, "lost": 0, "new": 0}, "largest_shift_from_an_ideal_site_A": 0.35, "HSE06_gap_eV": 3.4}, "perovskite SrTiO₃": {"space_group": "Cc", "a_b_c_A": [3.899, 3.899, 3.894], "volume_per_formula_unit_A3": 59.2, "mean_bond_A_and_coordination": {"Sr": [2.743, 11.7], "Ti": [1.949, 5.9]}, "framework's_bonds": {"ideal": 24, "lost": 0, "new": 0}, "largest_shift_from_an_ideal_site_A": 0.13, "HSE06_gap_eV": 3.49}, "perovskite LaAlO₃": {"space_group": "Imma", "a_b_c_A": [3.784, 3.775, 3.784], "volume_per_formula_unit_A3": 54.04, "mean_bond_A_and_coordination": {"La": [2.65, 11.4], "Al": [1.896, 6.0]}, "framework's_bonds": {"ideal": 24, "lost": 0, "new": 0}, "largest_shift_from_an_ideal_site_A": 0.18, "HSE06_gap_eV": 5.15}}, "run_times": ["a search with the learned potential PET-MAD, 3 runs (20 to 40 atoms): 97 to 157 s each on 16 vCPUs (AMD EPYC, Intel Xeon).", "PBEsol relaxation in VASP, 2 runs (40 atoms): 188 to 438 s each on 32 vCPUs (AMD EPYC, Intel Xeon).", "PBEsol forces on displaced atoms in VASP, 3 runs (40 atoms): 1,065 to 1,580 s each on 32 vCPUs (AMD EPYC, Intel Xeon).", "r²SCAN+rVV10 relaxation in VASP (40 atoms): 994 s on 32 vCPUs (AMD EPYC).", "PBEsol permittivity and Born charges by perturbation theory in VASP, 2 runs (40 atoms): 2,171 to 2,356 s each on 32 vCPUs (AMD EPYC, Intel Xeon).", "r²SCAN+rVV10 forces on displaced atoms in VASP, 4 runs (40 atoms): 742 to 1,395 s each on 32 vCPUs (AMD EPYC, Intel Xeon).", "r²SCAN+rVV10 relaxation under constant forces in VASP, 2 runs (40 atoms): 1,213 to 1,377 s each on 32 vCPUs (AMD EPYC).", "r²SCAN+rVV10 levels on a fine mesh in VASP (40 atoms): 455 s on 32 vCPUs (AMD EPYC).", "PBEsol relaxation under constant forces in VASP, 2 runs (40 atoms): 212 to 433 s each on 32 vCPUs (AMD EPYC).", "PBEsol levels on a fine mesh in VASP, 2 runs (40 atoms): 335 to 411 s each on 32 vCPUs (AMD EPYC).", "LDA relaxation in VASP (40 atoms): 498 s on 32 vCPUs (AMD EPYC).", "LDA forces on displaced atoms in VASP, 2 runs (40 atoms): 220 to 1,067 s each on 32 vCPUs (AMD EPYC).", "LDA permittivity and Born charges by perturbation theory in VASP (40 atoms): 1,705 s on 32 vCPUs (AMD EPYC).", "LDA relaxation under constant forces in VASP, 2 runs (40 atoms): 346 to 416 s each on 32 vCPUs (AMD EPYC).", "LDA levels on a fine mesh in VASP (40 atoms): 378 s on 32 vCPUs (AMD EPYC).", "HSE06 single point in VASP, 3 runs (20 to 40 atoms): 255 to 2,248 s each on 32 vCPUs (AMD EPYC).", "dielectric-dependent hybrid single point in VASP (40 atoms): 1,448 s on 32 vCPUs (AMD EPYC).", "PBEsol relaxation in VASP, 6 runs (20 atoms): 97 to 380 s each on 16 vCPUs (AMD EPYC, Intel Xeon).", "PBEsol forces on displaced atoms in VASP, 4 runs (20 atoms): 868 to 1,289 s each on 16 vCPUs (AMD EPYC, Intel Xeon).", "r²SCAN+rVV10 relaxation in VASP, 3 runs (20 atoms): 293 to 1,237 s each on 16 vCPUs (AMD EPYC).", "PBEsol permittivity and Born charges by perturbation theory in VASP, 2 runs (20 atoms): 805 to 1,308 s each on 16 vCPUs (AMD EPYC).", "r²SCAN+rVV10 forces on displaced atoms in VASP, 5 runs (20 atoms): 537 to 840 s each on 16 vCPUs (AMD EPYC).", "LDA relaxation in VASP, 2 runs (20 atoms): 229 to 856 s each on 16 vCPUs (AMD EPYC).", "LDA forces on displaced atoms in VASP, 3 runs (20 atoms): 135 to 360 s each on 16 vCPUs (AMD EPYC).", "PBEsol levels on a fine mesh in VASP, 2 runs (20 atoms): 130 to 176 s each on 16 vCPUs (AMD EPYC)."]}